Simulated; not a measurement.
{"formula": "Y9InSi3S21", "space_group": "R3", "property": "effective masses", "method": {"name": "r²SCAN without spin–orbit coupling or phonons, as the bare bands' conductivity masses, averaged over each edge's carriers at 300 K", "program": "The DFT code and BoltzTraP2 26.3.1", "known_error": "We have no test on bands as narrow as its holes', whose masses depend strongly on the functional, and whose real carriers often hop as small polarons, while in our tests the electrons' masses of 12 semiconductors were 8% off HSE06's."}, "notes": ["A carrier's mass is the harmonic mean over directions.", "The distance to the next band is the least at one k-point, among the states within 0.1 eV of the edge.", "A density-of-states mass gives the effective density of states at 300 K, and can lie under the conductivity mass where a band isn't parabolic.", "Spin–orbit coupling splits a degenerate valence top, and can make the holes' density-of-states mass lighter.", "The calculated cell is nearly 3 copies of a smaller one. That folds the bands, so the next band can be the same one, brought from another wavevector.", "The remaining notes are on the crystal's structure and ground state.", "The gap in r²SCAN is typically 20 to 30% too narrow, by our tests."], "structure": {"cell": {"a": 17.138, "c": 17.038}, "sites": [["Y", "9b", 0.0305, 0.1983, 0], ["Y", "9b", 0.0323, 0.1879, 0.6613], ["Y", "9b", 0.0348, 0.1998, 0.3218], ["Y", "9b", 0.1665, 0.6987, 0.489], ["Y", "9b", 0.1679, 0.7009, 0.166], ["Y", "9b", 0.1771, 0.6979, 0.8279], ["In", "3a", 0, 0, 0.4005], ["In", "3a", 0, 0, 0.9008], ["Si", "9b", 0.0011, 0.6698, 0.0237], ["Si", "9b", 0.0034, 0.3335, 0.5238], ["S", "9b", 0.0047, 0.6691, 0.9006], ["S", "9b", 0.0054, 0.3367, 0.4006], ["S", "9b", 0.0153, 0.5604, 0.4061], ["S", "9b", 0.0219, 0.1374, 0.4793], ["S", "9b", 0.0225, 0.5635, 0.7411], ["S", "9b", 0.0222, 0.139, 0.8198], ["S", "9b", 0.0233, 0.5676, 0.073], ["S", "9b", 0.0227, 0.1417, 0.1525], ["S", "9b", 0.1202, 0.3515, 0.9074], ["S", "9b", 0.1247, 0.3506, 0.5741], ["S", "9b", 0.1243, 0.3585, 0.2388], ["S", "9b", 0.1366, 0.1169, 0.9799], ["S", "9b", 0.1396, 0.1149, 0.3192], ["S", "9b", 0.1422, 0.1192, 0.6524]], "relaxed_in": "r²SCAN", "starting_structure": "a guess, made by putting other elements into another crystal's structure, and relaxing or resizing it with learned potentials"}, "values": {"electron_mass_mₑ": 0.95, "electron_masses_by_direction_mₑ": {"in the ab plane": 1.1, "along c": 0.75}, "electron_density_of_states_mass_mₑ": 1.4, "effective_density_of_conduction_states_at_300_K_per_cm3": 4.1e+19, "distance_to_the_next_conduction_band_eV": 0.14, "hole_mass_mₑ": 8.0, "hole_masses_by_direction_mₑ": {"in the ab plane": 7.2, "along c": 10}, "hole_density_of_states_mass_mₑ": 6.3, "effective_density_of_valence_states_at_300_K_per_cm3": 3.9e+20, "distance_to_the_next_valence_band_eV": 0.0}, "ground_state": {"method": "r²SCAN", "program": "dft", "energy_above_hull_meV_per_atom": 1, "magnetic_order": "none"}, "notes_on_the_results": {"notes": ["Two bands meet at the valence top, to within 5 meV."]}, "run_times": {"this_property": ["r²SCAN single point with band energies, 6 runs (68 atoms, 2×2×2 k-mesh): from 21 s (bands at 1 k-point) to 20 min (bands at 320 k-points) on 16 vCPUs (Intel Xeon), summing to 53 min.", "BoltzTraP2, band interpolation and Boltzmann transport (68 atoms, 14 bands, 339 irreducible k-points): 3 s on 4 vCPUs (AMD EPYC).", "Together these used 14 vCPU-hours."]}}